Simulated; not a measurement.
{"reaction": "ReF6 + Si2Cl6 → Re(SiCl3)F5 + SiCl3F", "what": "Silylation in the gas: F on Re changes places with SiCl3 on the Si of Si2Cl6.", "about": "One reaction of two uncharged molecules in the gas. The first is a precursor for atomic layer or chemical vapour deposition, a fragment of one or the product of its earlier exchanges, and the other a co-reactant, etchant, by-product or radical that it may meet. Such reactions run where doses overlap, and are only analogues of those on a surface. The reaction was listed by rule, so the same pair may react faster in another way, and its molecules may never have been made. Each is taken as a monomer, though some, such as BH3 and many of Al's, dimerise. Formulas show which atoms are joined, and no multiple bonds.", "method": {"program": "PySCF 2.15.1, in Gaussian basis sets with density fitting. Elements beyond Kr have scalar-relativistic core potentials, and lighter ones no relativity.", "search": "The learned potential OrbMol-v2 searched each molecule's shapes, conformers and spins. It sought the path from random guesses with the bonds half made, and by drawing the free molecules together, and followed each saddle down on both sides. Isomers of one complex are taken to interconvert freely.", "structures": "The lowest few forms of each molecule and the lowest path's saddles were relaxed in ωB97X-D3(BJ), in def2-TZVP with def2-SVP on C and H. So were that path's intermediates, and the reactants' complex and the deepest one where the potential binds them by over 34 kJ/mol, in one whole spin. That functional also gave the harmonic vibrations (by finite differences), the dipoles, the Mayer bond orders and the Hirshfeld charges, whose free atoms are spherical, spin-restricted Hartree–Fock ones.", "energies": "Single points on those structures in def2-TZVPD, with no counterpoise correction. ωB97M-V is the main method, and each molecule has the spin that is lowest in it. Open shells are unrestricted, and so is a singlet saddle, pair's complex or molecule with a partly filled d shell, where ωB97X-D3(BJ) finds that lower. Those states were tested for stability only in that functional, from which the others start. The d⁰ molecules of Cr, Ru and Os were tested too, unless a doubt says otherwise, but are taken as open shells only where all four functionals prefer that by 8 kJ/mol or more, since exact exchange favours it. Other singlet molecules are restricted and untested. r²SCAN has no exact exchange, and usually puts barriers too low. Spin–orbit coupling is left out, but for the levels of free O, OH and halogen atoms, which are from separate first-order PBE0 runs in our DFT code.", "thermal_terms": "Ideal gases at 1 bar, of rigid rotors with unscaled harmonic vibrations, each in one conformer. The entropy of modes under about 100 cm⁻¹ is damped by Grimme's formula. All the methods share these terms.", "rates": "Transition-state theory from the free reactants over each saddle, with Eckart's tunnelling. That is in series with their meeting, as hard spheres 5 Å across, and with the products' parting, by detailed balance with such a meeting (or for a single product, with its falling apart at kT/h). They're forward rates, in the limit of high pressure, with any complex in a steady state. An error of 10 kJ/mol changes one eightfold at 300 °C. The shared entropies' error can be tenfold too, and isn't in the spread."}, "known_errors": ["Against measurements on small molecules, ωB97M-V missed three of our five marks. Its reaction enthalpies are off by 7 kJ/mol on average (8%) in 27 cases with no transition metal, which passed, and by 20 (24%) in 14 with one, which missed. Its 16 rates of abstraction are off threefold on average, which passed. Its 12 other rates are off twentyfold, and their changes between like cases by 106%, which missed. The worst are its only two of transition metals: Ti(NMe2)4 with NH3 is ten million times too slow, for no known reason, and Fe(CO)4 with H2, which changes spin, 20,000 times too fast. Its 20 activation energies are off by 7 kJ/mol (42%), which missed. In that order CCSD(T), which lacks that Ti case, is off by 6%, 16%, elevenfold, eightfold and 21%. Four more cases have no calculated rate. Nearly all the rates are of silanes and germanes, and none is of Mo, W, Ru, Rh or Ir, nor of an exchange between centres, a silylation, an addition to an oxo or a transfer of O.", "In 47 random cases with a rate, most of them small, a separate search from other random starts gave one over ten times higher in 1 (2%), by 300,000 times, and over ten times lower in 2.", "DFT refines only the potential's lowest saddle for a stage, unless that fails. "], "molecules": {"ReF6": {"spin": "doublet", "reacting_bonds": ["Re–F 1.82 Å, order 1.07"], "charges_e": ["Re +0.92"], "dipole_D": 0.0, "symmetry_number": 24}, "Si2Cl6": {"spin": "singlet", "reacting_bonds": ["Si–Si 2.31 Å, order 0.90"], "charges_e": ["Si +0.24"], "dipole_D": 0.0, "symmetry_number": 6}, "Re(SiCl3)F5": {"spin": "doublet", "reacting_bonds": ["Re–Si 2.50 Å, order 0.88"], "charges_e": ["Re +0.72"], "dipole_D": 1.19, "symmetry_number": 1}, "SiCl3F": {"spin": "singlet", "reacting_bonds": ["Si–F 1.58 Å, order 1.18"], "charges_e": ["Si +0.42"], "dipole_D": 0.54, "symmetry_number": 3}}, "reaction_enthalpy_at_298_K_kJ_mol": {"ωB97M-V": -89.4, "PW6B95-D3(BJ)": -80.0, "PBE0-D3(BJ)": -62.9, "r²SCAN-D4": -60.6, "range": "28.8 kJ/mol, 39% of their mean size", "signs": "agree"}, "of_which_zero_point_kJ_mol": 3.6, "reaction_entropy_at_298_K_J_mol_K": 19.7, "ωB97M-V_reaction_free_energy_at_1_bar_kJ_mol": {"100 °C": -96.9, "200 °C": -99.2, "300 °C": -101.4, "400 °C": -103.7}, "paths": [{"whole_spin": "doublet", "tries": 176, "path": "The lowest found. A lower one may exist.", "stages": [{"imaginary_mode_cm-1": "310i", "enthalpy_over_the_free_reactants_at_298_K_kJ_mol": {"ωB97M-V": 228.9, "PW6B95-D3(BJ)": 206.6, "PBE0-D3(BJ)": 231.8, "r²SCAN-D4": 218.9, "range": "25.2 kJ/mol, 11% of their mean size", "signs": "agree"}, "of_which_zero_point_kJ_mol": 6.1, "entropy_at_298_K_J_mol_K": -192.2, "parting": ["Re–F 2.13 Å, order 0.34", "Si–Si 2.68 Å, order 0.53"], "forming": ["Re–Si 3.09 Å, order 0.26", "Si–F 1.71 Å, order 0.75"], "other_bonds_between_the_two": ["Re–Cl 2.58 Å, order 0.53"], "charge_on_the_first_reactants_atoms_e": -0.03, "spin_on_them": 0.73, "structure_Å": "Re 0.00 0.00 0.00; F -0.15 1.56 -1.44; F -0.52 1.38 1.13; F -1.86 0.06 -0.10; F -0.47 -1.10 -1.40; F -0.08 -1.20 1.36; F 1.55 0.90 0.45; Cl 4.04 0.76 -1.27; Si 2.35 -0.10 -2.01; Cl 1.97 -1.60 -0.47; Cl 2.93 -1.28 -3.57; Si 0.50 1.56 -3.02; Cl -0.19 0.03 -4.15; Cl -0.75 3.10 -3.55; Cl 2.28 2.39 -3.60"}]}], "rates": {"°C": [100, 200, 300, 400], "log10_rate_constant_cm3_per_molecule_and_s": {"ωB97M-V": [-48.5, -41.5, -37.0, -33.7], "PW6B95-D3(BJ)": [-45.4, -39.1, -34.9, -32.0], "PBE0-D3(BJ)": [-48.9, -41.9, -37.2, -34.0], "r²SCAN-D4": [-47.1, -40.4, -36.1, -33.0], "range": [3.5, 2.8, 2.3, 2.0]}, "ωB97M-V_log10_chance_per_collision": [-38.8, -31.9, -27.3, -24.1], "ωB97M-V_limited_at_300_°C_by": "a saddle", "ωB97M-V_tunnelling_factor_at_the_highest_saddle": [1.1, 1.0, 1.0, 1.0]}, "doubts": ["An open 5d shell has strong spin–orbit coupling, which is left out, and can move these energies by tens of kJ/mol."], "run_times": ["search over shapes, conformers and spins, with the learned potential OrbMol-v2, 4 runs (5 to 10 atoms): 20 to 35 s each on 4 vCPUs (AMD EPYC, Intel Xeon).", "ωB97X-D3(BJ) relaxations and vibrations, and single points in four functionals, in PySCF, 2 runs (7 to 10 atoms): 1,198 to 2,429 s each on 16 vCPUs (AMD EPYC).", "ωB97X-D3(BJ) relaxations and vibrations, and single points in four functionals, in PySCF, 2 runs (5 to 8 atoms): 98 to 576 s each on 8 vCPUs (AMD EPYC).", "search for a reaction's path, with the learned potential OrbMol-v2, 2 runs (15 atoms): 412 to 626 s each on 16 vCPUs (AMD EPYC, Intel Xeon).", "ωB97X-D3(BJ) saddle search and vibrations, and single points in four functionals, in PySCF (15 atoms): 18,268 s on 32 vCPUs (AMD EPYC)."]}